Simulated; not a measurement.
{"material": "Pm-3m CoGa(110) on P4₂/mnm MgF₂(110)", "family": "metals on semiconductors and insulators", "design": {"substrate": "MgF2", "film": "CoGa", "fit": 1}, "method": "One abrupt interface between two stoichiometric slabs in vacuum, at 0 K, with the film strained to the substrate. Each crystal was relaxed beforehand in r²SCAN+rVV10 in VASP. The learned potential PET-MAD ranked its faces and endings, and with D3 chose the arrangement, and but for a ferromagnet set the film's thinning and inner displacements and each slab's far face, which DFT holds as they are. r²SCAN+rVV10 in our DFT code (PAW, 480 eV, dipole correction) relaxed up to 6 Å on each side of the interface, and the same atoms of each slab alone, for up to three pairs of endings. The values are those of the pair with the highest work of separation less what its two cuts cost in the potential. Band edges are those of the unstrained bulk crystals in HSE06, plus any spin–orbit shift from r²SCAN in VASP, lined up by the atoms' potentials in each slab's middle, and followed to the interface along any field there.", "check_against_measurements": {"summary": "The barriers were compared with published measurements on 249 pairs, whatever face was measured and with a pair's two barriers related by its measured gap, and were 0.45 eV off for electrons and 0.53 for holes (root mean square), with the largest misses on wide gaps. Their differences between two substrates under one metal beat predicting none, though for electrons only narrowly without the gaps of over 5 eV, but those between two metals on one substrate didn't: they were 0.44 eV off against 0.38, though 70% of those measured at 0.2 eV or more had the right sign. The works were compared with those of 62 pairs, mostly from liquid drops on ceramics or glass and then raised by 28% (the median by which the solid metals' calculated surface energies exceed their liquids' measured surface tensions), and were 0.76 J/m² too high on average, most of all on nitrides, SiC and diamond, and their differences were worse than predicting none (1.04 against 0.54 J/m²). The dipole is unchecked. Where two metals' barriers were calculated to differ by 0.65 eV or more, the measured difference was typically a third of that, so a ranking of metals is the calculation's, and may not hold in real contacts. The 25 electron barriers that were calculated at 0.6 eV or less, with 1.5 eV or more for holes, were 0.5 eV too low on average. About a fifth of the library was added after this comparison: most of its magnets, ordered alloys and semimetals, every crystal of over 24 atoms, and those with Pr, Nd or a noble gas. Eleven electron barriers with those metals, seven of them Cr's, were then 0.77 eV off, or 0.43 without Cr on BN, which was 2.2 eV too low. Three more were stopped unfinished.", "properties": {"electron barrier": {"bar": "missed, with an error in a change of substrate of 0.63 eV, against a bar of 0.40 and 1.31 for predicting no change", "least_change_taken_as_resolved": "0.65 eV"}, "hole barrier": {"bar": "missed, with an error in a change of substrate of 0.80 eV, against a bar of 0.40 and 1.71 for predicting no change", "least_change_taken_as_resolved": "0.8 eV"}}, "failed": {"a barrier's change between two metals on one substrate": "an error of 0.44 eV, against a bar of 0.40 and 0.38 for predicting no change", "work of separation": "an error in a change of 1.04 J/m², against a bar of 0.45 and 0.54 for predicting no change"}}, "known_limit": "Against measurements of liquid metals on crystals with a gap, this method's works of separation did worse than predicting no change. They are those of ideal, clean faces, and can be many times the measured ones, above all on diamond, SiC and nitrides.", "warnings": ["Nothing tests whether the two crystals would react, or whether this interface could be grown. Other faces, endings or oxygen contents can give very different values."], "substrate": {"formula": "MgF2", "space_group": "P4_2/mnm", "lattice_lengths_A": [4.586, 4.586, 3.027], "face": "(110)", "cells_in_the_ending": 1, "outer_planes_before_relaxing": "F, Mg₂F₂ at 1.3 Å, F at 2.6 Å", "hse06_gap_eV": 9.63, "spin_orbit_coupling_included": false, "bare_ionisation_energy_eV": 11.37, "bare_electron_affinity_eV": 1.74}, "film": {"formula": "CoGa", "space_group": "Pm-3m", "lattice_lengths_A": [2.836, 2.836, 2.836], "face": "(110)", "cells_in_the_ending": 1, "outer_planes_before_relaxing": "CoGa, CoGa at 2.0 Å", "bare_work_function_eV": 4.99}, "fit": "7 cells of CoGa(110) on 4 of MgF₂(110), with [1-12] along [1-11], in 78.5 Å² and 228 atoms; the film is strained by +3.4% and −4.6% in the plane and +0.5% along its normal", "values": {"electron_barrier_eV": 3.01, "hole_barrier_eV": 6.62, "work_of_separation_J_per_m2": 0.44, "shortest_distance_across_A": 2.21, "interface_dipole_eV": 0.24}, "standard_errors": {}, "definitions": {"electron_barrier_eV": "The substrate's conduction edge less the Fermi level.", "hole_barrier_eV": "The Fermi level less the substrate's valence edge.", "work_of_separation_J_per_m2": "The energy to part the interface into two relaxed slabs, with the film still strained.", "shortest_distance_across_A": "The shortest distance between an atom of the substrate and one of the film.", "interface_dipole_eV": "How far joining raises the film's levels against the substrate's, from where a common vacuum level puts them."}, "search": ["the learned potential PET-MAD, with D3's dispersion, relaxed 32 placings, and has a work of separation of 0.60 J/m² for this one", "MgF₂ ends, before relaxing and in one cell of its face, in F, Mg₂F₂ at 1.3 Å, F at 2.6 Å", "CoGa ends, before relaxing and in one cell of its face, in CoGa, CoGa at 2.0 Å"], "other_endings": [], "bonding": "shortest distance across 2.21 Å (Ga–F, the film's atom first); contacts within 1.17 times their covalent radii and 0.7 Å of both atoms' shortest: none", "structure": {"cell_A": [[3.027, 6.486, 0.0], [-9.08, 6.486, 0.0], [0.0, 0.0, 44.8]], "symbols": "F Mg Mg F F F F Mg Mg F F F F Mg Mg F F F F Mg Mg F F F F Mg Mg F F F F Mg Mg F F F F Mg Mg F F F F Mg Mg F F F F Mg Mg F F F F Mg Mg F F F F Mg Mg F F F F Mg Mg F F F F Mg Mg F F F F Mg Mg F F F F Mg Mg F F F F Mg Mg F F F F Mg Mg F F F F Mg Mg F F F F Mg Mg F F F F Mg Mg F F F F Mg Mg F F F F Mg Mg F F F F Mg Mg F F F F Mg Mg F F F Co Ga Co Ga Co Ga Co Ga Co Ga Co Ga Co Ga Co Ga Co Ga Co Ga Co Ga Co Ga Co Ga Co Ga Co Ga Co Ga Co Ga Co Ga Co Ga Co Ga Co Ga Co Ga Co Ga Co Ga Co Ga Co Ga Co Ga Co Ga Co Ga Co Ga Co Ga Co Ga Co Ga Co Ga Co Ga Co Ga Co Ga Co Ga Co Ga Co Ga Co Ga Co Ga", "substrate_atoms": 144, "positions_from_the_learned_potential_A": [[-6.06, 6.49, 6.82], [-6.05, 9.73, 8.23], [-4.54, 6.49, 7.97], [-4.54, 8.5, 8.02], [-4.54, 10.96, 8.01], [-6.06, 6.48, 9.38], [-6.05, 9.73, 10.14], [-6.05, 6.49, 11.35], [-4.54, 9.73, 11.43], [-4.54, 11.69, 11.39], [-4.54, 7.77, 11.38], [-6.05, 9.73, 12.68], [-6.05, 6.49, 13.37], [-6.05, 9.73, 14.65], [-4.54, 6.49, 14.65], [-4.54, 8.45, 14.65], [-4.54, 11.01, 14.65], [-6.05, 6.49, 15.93], [-6.05, 9.73, 16.61], [-6.05, 6.49, 17.89], [-4.54, 9.73, 17.89], [-4.54, 11.69, 17.89], [-4.54, 7.77, 17.89], [-6.05, 9.73, 19.17], [-6.05, 6.49, 19.85], [-6.05, 9.73, 21.13], [-4.54, 6.49, 21.13], [-4.54, 8.44, 21.16], [-4.54, 11.02, 21.16], [-6.05, 6.48, 22.46], [-6.03, 9.74, 23.12], [-6.05, 6.49, 24.43], [-4.54, 9.73, 24.45], [-4.56, 11.71, 24.52], [-4.52, 7.76, 24.52], [-6.1, 9.62, 25.66], [-3.03, 6.49, 6.82], [-3.02, 9.73, 8.23], [-1.52, 6.49, 7.97], [-1.51, 8.5, 8.02], [-4.54, 4.47, 8.01], [-3.03, 6.48, 9.38], [-3.03, 9.73, 10.14], [-3.03, 6.49, 11.35], [-4.54, 3.24, 11.43], [-4.54, 5.2, 11.39], [-1.51, 7.77, 11.38], [-3.03, 9.73, 12.68], [-3.03, 6.49, 13.37], [-3.03, 9.73, 14.65], [-1.51, 6.49, 14.65], [-1.51, 8.45, 14.65], [-4.54, 4.52, 14.65], [-3.03, 6.49, 15.93], [-3.03, 9.73, 16.61], [-3.03, 6.49, 17.89], [-1.51, 9.73, 17.89], [-4.54, 5.21, 17.89], [-1.51, 7.77, 17.89], [-3.03, 9.73, 19.17], [-3.03, 6.49, 19.85], [-3.03, 9.73, 21.13], [-1.52, 6.49, 21.12], [-1.52, 8.45, 21.16], [-4.55, 4.53, 21.16], [-3.03, 6.49, 22.44], [-3.05, 9.73, 23.12], [-3.01, 6.49, 24.4], [-4.55, 3.26, 24.35], [-4.52, 5.24, 24.45], [-1.52, 7.76, 24.45], [-2.98, 9.84, 25.66], [-0.0, 0.01, 6.82], [0.0, 3.24, 8.23], [-7.57, 6.49, 7.97], [-7.56, 8.5, 8.02], [1.52, 4.47, 8.01], [3.02, 6.48, 9.38], [-0.0, 3.25, 10.14], [-9.08, 6.49, 11.35], [1.51, 3.24, 11.43], [1.51, 5.2, 11.39], [-7.57, 7.77, 11.38], [-0.0, 3.24, 12.68], [0.0, 0.0, 13.37], [-0.0, 3.24, 14.65], [-7.57, 6.49, 14.65], [-7.57, 8.45, 14.65], [1.51, 4.52, 14.65], [0.0, 0.0, 15.93], [-0.0, 3.24, 16.61], [0.0, 0.0, 17.89], [1.51, 3.24, 17.89], [1.51, 5.21, 17.89], [-7.57, 7.77, 17.89], [-0.0, 3.24, 19.17], [0.0, 0.0, 19.85], [0.0, 3.24, 21.11], [-7.56, 6.49, 21.13], [-7.56, 8.45, 21.16], [1.52, 4.53, 21.15], [-6.05, 12.97, 22.44], [0.0, 3.24, 23.07], [3.01, 6.49, 24.4], [-7.56, 9.73, 24.35], [1.52, 5.22, 24.46], [-7.58, 7.74, 24.44], [0.01, 3.29, 25.55], [-0.0, 6.49, 6.82], [-3.02, 3.24, 8.23], [1.51, 6.49, 7.97], [-1.51, 2.02, 8.02], [-1.51, 4.47, 8.01], [-0.0, 6.48, 9.38], [-3.03, 3.25, 10.14], [0.0, 6.49, 11.35], [-1.51, 3.24, 11.43], [-1.51, 5.2, 11.39], [-1.51, 1.29, 11.38], [-3.03, 3.24, 12.68], [-0.0, 6.49, 13.37], [-3.03, 3.24, 14.65], [1.51, 6.49, 14.65], [-1.51, 1.96, 14.65], [-1.51, 4.52, 14.65], [-0.0, 6.49, 15.93], [-3.03, 3.24, 16.61], [-0.0, 6.49, 17.89], [-1.51, 3.24, 17.89], [-1.51, 5.21, 17.89], [-1.51, 1.28, 17.89], [-3.03, 3.24, 19.17], [-0.0, 6.49, 19.85], [-3.03, 3.24, 21.11], [1.52, 6.49, 21.12], [-1.51, 1.96, 21.15], [-1.51, 4.53, 21.15], [0.0, 6.49, 22.43], [-3.03, 3.26, 23.07], [0.0, 6.49, 24.37], [-1.51, 3.25, 24.35], [-1.51, 5.23, 24.46], [-1.51, 1.26, 24.46], [-3.04, 3.2, 25.55], [-8.01, 6.04, 37.66], [-5.85, 5.11, 37.98], [-6.06, 6.5, 35.74], [-4.76, 11.14, 35.77], [-8.0, 6.04, 33.75], [-5.84, 5.11, 33.77], [-6.06, 6.5, 31.77], [-4.76, 11.14, 31.75], [-8.0, 6.06, 29.81], [-5.85, 5.1, 29.72], [-6.06, 6.5, 27.83], [-4.76, 11.21, 27.71], [-3.68, 4.19, 37.66], [-1.52, 3.26, 37.98], [-1.74, 4.65, 35.74], [-3.47, 2.8, 35.77], [-3.68, 4.19, 33.75], [-1.52, 3.26, 33.77], [-1.74, 4.64, 31.77], [-3.47, 2.79, 31.75], [-3.71, 4.17, 29.75], [-1.52, 3.26, 29.77], [-1.74, 4.71, 27.91], [-3.44, 2.77, 27.63], [-4.55, 9.75, 37.66], [-2.39, 8.82, 37.98], [-2.6, 10.21, 35.74], [-4.33, 8.36, 35.77], [-4.55, 9.75, 33.75], [-2.38, 8.82, 33.77], [-2.61, 10.2, 31.77], [-4.33, 8.36, 31.75], [-4.55, 9.74, 29.77], [-2.39, 8.82, 29.73], [-2.61, 10.16, 27.72], [-4.34, 8.27, 27.71], [-0.23, 7.89, 37.66], [1.94, 6.96, 37.98], [-1.31, 1.87, 35.74], [-0.01, 6.5, 35.77], [-0.22, 7.89, 33.75], [1.94, 6.97, 33.77], [-1.3, 1.88, 31.77], [-0.01, 6.5, 31.77], [-0.23, 7.88, 29.79], [1.94, 6.95, 29.8], [-1.31, 1.81, 27.91], [-0.01, 6.5, 27.57], [-4.12, 6.97, 37.66], [-1.95, 6.04, 37.98], [-2.17, 7.43, 35.74], [-3.9, 5.58, 35.77], [-4.11, 6.97, 33.75], [-1.95, 6.04, 33.77], [-2.17, 7.43, 31.78], [-3.91, 5.56, 31.76], [-4.13, 6.94, 29.81], [-1.96, 6.05, 29.8], [-2.17, 7.38, 27.85], [-3.91, 5.58, 27.58], [0.21, 5.11, 37.66], [-6.71, 10.67, 37.98], [2.15, 5.58, 35.74], [0.42, 3.72, 35.77], [0.21, 5.11, 33.75], [-6.71, 10.67, 33.77], [2.16, 5.57, 31.78], [0.43, 3.73, 31.75], [0.21, 5.13, 29.79], [-6.71, 10.68, 29.73], [2.15, 5.62, 27.85], [0.4, 3.74, 27.63], [0.64, 2.33, 37.66], [-6.28, 7.89, 37.98], [-6.49, 9.28, 35.74], [-8.22, 7.43, 35.77], [0.64, 2.33, 33.75], [-6.27, 7.89, 33.77], [-6.49, 9.29, 31.77], [-8.21, 7.45, 31.76], [0.67, 2.35, 29.75], [-6.27, 7.91, 29.73], [-6.49, 9.33, 27.73], [-8.21, 7.42, 27.58]], "relaxed_positions_A": [[-6.06, 6.49, 6.82], [-6.05, 9.73, 8.23], [-4.54, 6.49, 7.97], [-4.54, 8.5, 8.02], [-4.54, 10.96, 8.01], [-6.06, 6.48, 9.38], [-6.05, 9.73, 10.14], [-6.05, 6.49, 11.35], [-4.54, 9.73, 11.43], [-4.54, 11.69, 11.39], [-4.54, 7.77, 11.38], [-6.05, 9.73, 12.68], [-6.05, 6.49, 13.37], [-6.05, 9.73, 14.65], [-4.54, 6.49, 14.65], [-4.54, 8.45, 14.65], [-4.54, 11.01, 14.65], [-6.05, 6.49, 15.93], [-6.05, 9.73, 16.61], [-6.05, 6.49, 17.89], [-4.54, 9.73, 17.89], [-4.54, 11.69, 17.89], [-4.54, 7.77, 17.89], [-6.05, 9.73, 19.17], [-6.05, 6.49, 19.85], [-6.05, 9.73, 21.14], [-4.55, 6.49, 21.15], [-4.54, 8.44, 21.13], [-4.54, 11.02, 21.13], [-6.05, 6.49, 22.48], [-6.03, 9.74, 23.11], [-6.05, 6.49, 24.5], [-4.54, 9.73, 24.48], [-4.56, 11.72, 24.49], [-4.52, 7.75, 24.49], [-6.1, 9.63, 25.66], [-3.03, 6.49, 6.82], [-3.02, 9.73, 8.23], [-1.52, 6.49, 7.97], [-1.51, 8.5, 8.02], [-4.54, 4.47, 8.01], [-3.03, 6.48, 9.38], [-3.03, 9.73, 10.14], [-3.03, 6.49, 11.35], [-4.54, 3.24, 11.43], [-4.54, 5.2, 11.39], [-1.51, 7.77, 11.38], [-3.03, 9.73, 12.68], [-3.03, 6.49, 13.37], [-3.03, 9.73, 14.65], [-1.51, 6.49, 14.65], [-1.51, 8.45, 14.65], [-4.54, 4.52, 14.65], [-3.03, 6.49, 15.93], [-3.03, 9.73, 16.61], [-3.03, 6.49, 17.89], [-1.51, 9.73, 17.89], [-4.54, 5.21, 17.89], [-1.51, 7.77, 17.89], [-3.03, 9.73, 19.17], [-3.03, 6.49, 19.85], [-3.03, 9.73, 21.14], [-1.52, 6.49, 21.13], [-1.52, 8.45, 21.14], [-4.55, 4.53, 21.14], [-3.03, 6.49, 22.43], [-3.06, 9.73, 23.11], [-3.02, 6.49, 24.39], [-4.56, 3.25, 24.38], [-4.52, 5.24, 24.43], [-1.52, 7.75, 24.42], [-2.99, 9.84, 25.66], [-0.0, 0.01, 6.82], [0.0, 3.24, 8.23], [-7.57, 6.49, 7.97], [-7.56, 8.5, 8.02], [1.52, 4.47, 8.01], [3.02, 6.48, 9.38], [-0.0, 3.25, 10.14], [-9.08, 6.49, 11.35], [1.51, 3.24, 11.43], [1.51, 5.2, 11.39], [-7.57, 7.77, 11.38], [0.0, 3.24, 12.68], [0.0, 0.0, 13.37], [0.0, 3.24, 14.65], [-7.57, 6.49, 14.65], [-7.57, 8.45, 14.65], [1.51, 4.52, 14.65], [0.0, 0.0, 15.93], [0.0, 3.24, 16.61], [0.0, 0.0, 17.89], [1.51, 3.24, 17.89], [1.51, 5.21, 17.89], [-7.57, 7.77, 17.89], [0.0, 3.24, 19.17], [0.0, 0.0, 19.85], [0.0, 3.24, 21.13], [-7.56, 6.49, 21.15], [-7.56, 8.45, 21.14], [1.52, 4.53, 21.14], [-6.06, 12.97, 22.43], [0.0, 3.24, 23.08], [3.01, 6.49, 24.39], [-7.55, 9.73, 24.38], [1.52, 5.23, 24.42], [-7.58, 7.74, 24.43], [0.02, 3.31, 25.57], [-0.0, 6.49, 6.82], [-3.02, 3.24, 8.23], [1.51, 6.49, 7.97], [-1.51, 2.02, 8.02], [-1.51, 4.47, 8.01], [-0.0, 6.48, 9.38], [-3.03, 3.25, 10.14], [0.0, 6.49, 11.35], [-1.51, 3.24, 11.43], [-1.51, 5.2, 11.39], [-1.51, 1.29, 11.38], [-3.03, 3.24, 12.68], [0.0, 6.49, 13.37], [-3.03, 3.24, 14.65], [1.51, 6.49, 14.65], [-1.51, 1.96, 14.65], [-1.51, 4.52, 14.65], [0.0, 6.49, 15.93], [-3.03, 3.24, 16.61], [0.0, 6.49, 17.89], [-1.51, 3.24, 17.89], [-1.51, 5.21, 17.89], [-1.51, 1.28, 17.89], [-3.03, 3.24, 19.17], [0.0, 6.49, 19.85], [-3.03, 3.25, 21.13], [1.52, 6.49, 21.13], [-1.51, 1.96, 21.13], [-1.51, 4.53, 21.13], [-0.0, 6.49, 22.42], [-3.03, 3.25, 23.08], [-0.0, 6.49, 24.37], [-1.51, 3.25, 24.4], [-1.51, 5.23, 24.42], [-1.52, 1.26, 24.42], [-3.05, 3.19, 25.57], [-8.01, 6.03, 37.82], [-5.85, 5.11, 38.14], [-6.06, 6.5, 35.9], [-4.76, 11.13, 35.93], [-8.0, 6.03, 33.91], [-5.84, 5.11, 33.93], [-6.06, 6.5, 31.91], [-4.76, 11.13, 31.9], [-8.0, 6.06, 29.96], [-5.84, 5.09, 29.85], [-6.06, 6.5, 27.96], [-4.76, 11.22, 27.8], [-3.68, 4.18, 37.82], [-1.52, 3.25, 38.14], [-1.74, 4.64, 35.9], [-3.47, 2.79, 35.93], [-3.68, 4.18, 33.91], [-1.52, 3.25, 33.93], [-1.74, 4.64, 31.93], [-3.47, 2.79, 31.89], [-3.7, 4.17, 29.89], [-1.52, 3.25, 29.91], [-1.74, 4.7, 28.06], [-3.43, 2.77, 27.71], [-4.55, 9.74, 37.82], [-2.39, 8.81, 38.14], [-2.6, 10.2, 35.9], [-4.33, 8.35, 35.93], [-4.54, 9.74, 33.91], [-2.38, 8.81, 33.93], [-2.6, 10.2, 31.9], [-4.33, 8.35, 31.9], [-4.54, 9.74, 29.9], [-2.38, 8.81, 29.86], [-2.62, 10.16, 27.88], [-4.33, 8.26, 27.8], [-0.22, 7.89, 37.82], [1.94, 6.96, 38.14], [-1.3, 1.86, 35.9], [-0.01, 6.5, 35.93], [-0.22, 7.89, 33.91], [1.94, 6.96, 33.93], [-1.3, 1.87, 31.93], [-0.0, 6.5, 31.91], [-0.22, 7.88, 29.93], [1.94, 6.95, 29.94], [-1.29, 1.81, 28.06], [-0.0, 6.5, 27.68], [-4.12, 6.96, 37.82], [-1.95, 6.03, 38.14], [-2.17, 7.42, 35.9], [-3.9, 5.57, 35.93], [-4.11, 6.96, 33.91], [-1.95, 6.03, 33.93], [-2.17, 7.43, 31.93], [-3.9, 5.55, 31.91], [-4.12, 6.94, 29.96], [-1.95, 6.04, 29.94], [-2.16, 7.36, 28.01], [-3.91, 5.57, 27.68], [0.21, 5.11, 37.82], [-6.71, 10.66, 38.14], [2.15, 5.57, 35.9], [0.43, 3.72, 35.93], [0.21, 5.11, 33.91], [-6.71, 10.67, 33.93], [2.16, 5.56, 31.93], [0.43, 3.72, 31.89], [0.21, 5.12, 29.93], [-6.7, 10.67, 29.86], [2.15, 5.63, 28.01], [0.4, 3.74, 27.71], [0.64, 2.33, 37.82], [-6.28, 7.88, 38.14], [-6.49, 9.28, 35.9], [-8.22, 7.42, 35.93], [0.64, 2.33, 33.91], [-6.27, 7.89, 33.93], [-6.49, 9.28, 31.9], [-8.21, 7.44, 31.91], [0.67, 2.34, 29.89], [-6.27, 7.9, 29.85], [-6.47, 9.32, 27.88], [-8.2, 7.42, 27.68]], "largest_force_eV_per_A": 0.048}, "run_times": ["structure search with the learned potential PET-MAD and D3 (228 atoms): 334 s on 16 vCPUs (AMD EPYC).", "r²SCAN+rVV10 potentials and edges of a bulk crystal in our DFT code (6 atoms): 3 s on 16 vCPUs (AMD EPYC).", "HSE06 band edges of a bulk crystal in our DFT code (6 atoms): 5 s on 16 vCPUs (Intel Xeon).", "r²SCAN+rVV10 relaxation of a slab in our DFT code, 3 runs (84 to 228 atoms): 19 to 920 s each on 16 vCPUs (AMD EPYC, Intel Xeon).", "r²SCAN+rVV10 single point of a slab in our DFT code (228 atoms): 554 s on 60 vCPUs (AMD EPYC).", "r²SCAN+rVV10 single point of a slab in our DFT code, 2 runs (84 to 144 atoms): 66 to 208 s each on 16 vCPUs (AMD EPYC)."]}